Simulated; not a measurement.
{"film": "amorphous In–Ga–Zn oxide (In:Ga:Zn = 2:1:1)", "defect": "one H in an oxygen vacancy", "series": "Single H atoms in oxygen vacancies in amorphous In–Ga–Zn oxide (In:Ga:Zn = 2:1:1), from site to site", "method": "Plane-wave PAW DFT in our DFT code, at the one k-point (¼, ¼, ¼) and at the film's own fixed lattice. r²SCAN found the structures, with the middle of a smooth cutoff at 330 eV in the searches and then at 540 eV. HSE06, DD-PBE0 and HISS are single points at those structures, at 510 eV. DD-PBE0 has 1/ε∞ = 0.267 of exact exchange, by the film's calculated ε∞, and HISS is a double range-separated hybrid. An even number of electrons was relaxed without spin, and then tested for a lower magnetic state in r²SCAN, but in the hybrids only at saddles with a narrow gap. \"HSE06, relaxed\" is no single point, but has each structure converged again in HSE06. At each charge DFT relaxed starting structures about the site, and for a full shell that stayed there a learned potential proposed more. The lowest form at the site was taken, which needn't be the lowest in the cell. Where hops were searched, it then settled, step by step, into any lower minimum that it reaches with its electrons kept, either over less than 0.2 eV or, if that minimum is no hop away, by a way no higher than its lowest hop. Values are for the settled form unless they say otherwise. Only forms with the H on metal were searched, and a hydroxyl beside trapped electrons may lie lower. Further electrons count as the defect's if a metal within 4.2 Å of the H has a good share of them, so their trap may be a new bond beside it. Some starts at −1 moved metals or an O by 1 to 3 Å to make room for one, and how fast such a form arises is unknown. The learned potential followed up only the first round of those starts, and only where that gave a new or lower form. A hop moves an O or H by over 1.5 Å to another site, or changes what an H is bonded to. It keeps any trapped electrons at every minimum and saddle on its way, and in r²SCAN has a barrier back of at least 0.15 eV. Its barrier is r²SCAN's highest saddle over the start, with no zero-point energy or correction for images. Where it has several, those within 0.1 eV of that one were tested too, and some lower ones, as where its prefactor is large. Its rate adds the waiting time over any of them that lengthens the wait by a quarter or more in some method. An untested one may still be the slowest. A rate is along that one way, and counts no time in any minimum but the start. A hop's end may fall further. A single hop may be undone, so these aren't the activation energies of diffusion. Climbing-image nudged elastic bands (NEBs) ran towards the likeliest neighbouring minima. A saddle was sought at each hump, and any that converged was relaxed down both sides, until saddles, or NEBs with no hump, joined the two ends, or a few rounds had run. The lowest hops found are given, with each sort of end in turn. Rates are from harmonic transition-state theory with quantum modes and no thermal expansion, times Skodje and Truhlar's tunnelling factor for a parabolic barrier. A prefactor is one saddle's rate divided by exp(−barrier/kT), so it includes the zero-point energy, which the barrier leaves out. Every method's rate has r²SCAN's prefactor, in which any other mode within 15 cm⁻¹ of zero counts as 15. The modes are the whole cell's, at the lower cutoff. Structures and charges are r²SCAN's. In, Ga and Zn count as bonded to O within 2.65, 2.35 and 2.5 Å, and to H within 2.45, 2.2 and 2.25. A bond to O is broken or made if it passes that by 0.15 Å on both sides. Coordinates are in Å from the O, the vacant site, the H or the middle of two H.", "film's_making": "The film is modelled by 8 cubic, periodic and stoichiometric cells of 171 atoms, with no surface and no hydrogen of their own. A learned potential cooled each from a melt, at 10 K/ps from 1,900 to 700 K, at no pressure. r²SCAN relaxed the cells to zero pressure, though a cube keeps a shear stress of about 1 GPa, and aged them: it put a vacancy (neutral, and +2) or a proton at each O, or a hydride beside each metal atom, relaxed, undid that and relaxed again, and kept any form that was over 0.04 eV lower with no O–O or metal–metal bond. A wider search can still find lower ones. A sputtered or ALD film isn't made so, and its structure may differ.", "known_errors": "At 34 sites r²SCAN's search was repeated with twice the effort and another seed. Of their 50 lowest barriers, 37 stayed within 0.05 eV. The rest moved by a median of 24%, and three several-fold, mostly as the defect began in another form. At the full cutoff and with opposite finite differences, 12 hops' r²SCAN prefactors moved by 0.08 of a decade (root mean square; 20%), but the harmonic approximation itself wasn't tested. Converged again in cells eight times as large, in r²SCAN at the lower cutoff, 61 barriers moved by 0.10 eV (root mean square; 12% of their mean), and most where the defect rearranges the film widely. Nine more had saddles whose filled level lay over r²SCAN's conduction edge or within 0.3 eV of it, and at least four of those ionised. Even with their electrons kept at the defect, the nine fell by 25% on average (17% in HSE06 at those structures), and two by over 75%. At the same structures, 31 r²SCAN barriers differed in VASP by 0.05 eV (root mean square; 6%). Against the RPA at the same structures, 36 barriers of defects with H were on average 12% lower in r²SCAN, and 7 to 8% in HSE06 and DD-PBE0, while HISS's scattered by 12%. For 24 of bare vacancies, the root mean square difference was 5% in HSE06 and DD-PBE0, 10% in r²SCAN and 14% in HISS.", "lab_check": "We found no measured barrier or rate that is known to be this defect's, so these values are unchecked. Models of films' anneals and transistors' drift that were built on like calculations have missed their tests against measurements.", "cell": {"atoms": "In36 Ga18 Zn18 O99", "side_Å": 13.0, "film's_density_g/cm³": 6.1}, "site": "cell 4, site 79 (In2Ga), an O that was chosen at random, apart from its cell's others", "charges": [{"charge": "+1", "start": {"vacant_O_site_in_the_perfect_film": {"its_metals_(and_how_many_O_each_has)": "Ga at 1.87 Å (4 O), In at 2.10 Å (5 O), In at 2.25 Å (6 O)", "Bader_charge_e": -1.3, "electron's_potential_energy_over_the_mean_at_O_eV": -0.12}, "hydrogen_is": "H on metal", "hydrogen": [{"nearest_O_Å": 2.669, "its_metals": "In at 1.87 Å (4 O), In at 2.10 Å (4 O)", "Bader_charge_e": -0.43}]}, "search": "36 relaxations at neighbouring places, 20 NEBs and 32 saddles", "ionising": "It can give electrons to the conduction band, as it becomes a hydroxyl. In r²SCAN the lowest such way found has its top 1.29 eV over the start. That is only an upper bound, and has no rate, since the band lies well over its true edge at this k-point.", "hops": [{"hop": "from H on metal to a hydroxyl", "saddles_on_the_way": 1, "H_moves_Å": [1.45], "film's_change": {"furthest_move": "O by 0.41 Å"}, "saddle": {"its_unstable_mode_moves_most": "H", "hydrogen": [{"nearest_O_Å": 1.451, "its_metals": "In at 2.12 Å (4 O)", "Bader_charge_e": -0.02}], "atoms_within_3.5_Å_of_the_moving_H_xyz": "H 0.00 0.00 0.00; O 0.02 0.55 -1.34; In -0.15 -1.27 1.68; Ga 1.49 -0.39 -1.89; In -0.72 2.01 1.46; Zn -2.51 -0.02 -0.68; O -2.06 -1.81 0.65; O -2.49 1.37 0.72; O 2.91 -0.32 -0.67; Zn 2.75 0.41 1.21; O 1.39 1.95 1.98; O 2.12 -1.41 2.17; O -2.15 -1.38 -2.19; O -0.29 0.31 3.35; O 1.45 -2.14 -2.31", "imaginary_wavenumber_cm⁻¹": 1311}, "end": {"hydrogen_is": "a hydroxyl", "hydrogen": [{"nearest_O_Å": 0.982, "next_O_Å": 2.9, "between_those_O_Å": 3.03, "nearest_O's_metals": "Ga at 1.85 Å (4 O), In at 2.44 Å (6 O)", "Bader_charge_e": 0.51}], "trapped_electrons": {"of_the_highest_filled_level": "In with 4 O has 17% (and gains 0.59 e), In with 5 O has 6% (and gains 0.23 e)", "closest_of_those_metals": "In–In at 3.34 Å, against 3.42 in the perfect film"}}, "end_over_the_start_eV": {"r²SCAN": 0.16, "HSE06": 0.17, "DD-PBE0": 0.24, "HISS": 0.5, "HSE06, relaxed": 0.14}, "barrier_eV": {"r²SCAN": 0.91, "HSE06": 0.98, "DD-PBE0": 1.03, "HISS": 1.28, "HSE06, relaxed": 0.98}, "barrier's_range_across_methods": {"eV": 0.37, "percent_of_their_mean": 36}, "repeats": [{"method": "r²SCAN in VASP 6.6.1, with its usual PAW potentials (In_d, Ga_d, Zn, O and H), at 600 eV and at the same k-point and structures. Where a filled level lies within 0.5 eV of the conduction edge, the lower of a singlet and a triplet is taken. A charged cell's PBEsol start warns of BRMIX, as it begins from neutral atoms.", "barrier_eV": 0.88}], "zero-point_change_eV": -0.1, "rates": {"100 °C": {"prefactor_THz": 3200.0, "log10_of_the_rate_per_second": {"r²SCAN": 3.3, "HSE06": 2.2, "DD-PBE0": 1.6, "HISS": -1.8, "HSE06, relaxed": 2.2}, "range_in_decades": 5.0, "H's_rate_over_D's": 4.2}, "250 °C": {"prefactor_THz": 870.0, "log10_of_the_rate_per_second": {"r²SCAN": 6.2, "HSE06": 5.5, "DD-PBE0": 5.0, "HISS": 2.6, "HSE06, relaxed": 5.5}, "range_in_decades": 3.6, "H's_rate_over_D's": 2.2}, "400 °C": {"prefactor_THz": 550.0, "log10_of_the_rate_per_second": {"r²SCAN": 8.0, "HSE06": 7.4, "DD-PBE0": 7.1, "HISS": 5.2, "HSE06, relaxed": 7.4}, "range_in_decades": 2.8, "H's_rate_over_D's": 1.8}}, "notes": ["At the end, in r²SCAN, the highest filled level lies over the conduction edge or within 0.3 eV of it, so in a larger cell the band may take its electrons."]}, {"hop": "from H on metal to a hydroxyl", "saddles_on_the_way": 1, "H_moves_Å": [2.59], "film's_change": {"furthest_move": "O by 0.50 Å", "bonds_broken": "1 In–O"}, "saddle": {"its_unstable_mode_moves_most": "H", "hydrogen": [{"nearest_O_Å": 1.59, "its_metals": "In at 1.77 Å (3 O)", "Bader_charge_e": -0.07}], "atoms_within_3.5_Å_of_the_moving_H_xyz": "H 0.00 0.00 0.00; O 1.35 -0.27 0.79; In -1.71 -0.18 0.42; Zn 1.68 1.57 -0.16; O 1.72 0.87 -2.06; O -1.57 1.49 2.02; Zn 1.28 -0.08 2.71; In 2.06 -2.31 0.37; O -1.83 -1.79 1.78; O 0.18 3.08 0.59; O 0.19 -3.12 -0.43; Ga 0.31 0.82 -3.29; Ga -0.09 2.58 2.34", "imaginary_wavenumber_cm⁻¹": 894}, "end": {"hydrogen_is": "a hydroxyl", "hydrogen": [{"nearest_O_Å": 0.978, "next_O_Å": 2.87, "between_those_O_Å": 3.49, "nearest_O's_metals": "Zn at 1.96 Å (4 O), In at 2.24 Å (6 O)", "Bader_charge_e": 0.5}], "trapped_electrons": {"of_the_highest_filled_level": "In with 3 O has 29% (and gains 0.93 e)"}}, "end_over_the_start_eV": {"r²SCAN": 0.07, "HSE06": 0.01, "DD-PBE0": 0.04, "HISS": 0.17, "HSE06, relaxed": 0.0}, "barrier_eV": {"r²SCAN": 1.11, "HSE06": 1.12, "DD-PBE0": 1.13, "HISS": 1.21, "HSE06, relaxed": 1.12}, "barrier's_range_across_methods": {"eV": 0.1, "percent_of_their_mean": 9}, "zero-point_change_eV": -0.03, "rates": {"100 °C": {"prefactor_THz": 49.0, "log10_of_the_rate_per_second": {"r²SCAN": -1.3, "HSE06": -1.4, "DD-PBE0": -1.6, "HISS": -2.6, "HSE06, relaxed": -1.4}, "range_in_decades": 1.4, "H's_rate_over_D's": 2.0}, "250 °C": {"prefactor_THz": 35.0, "log10_of_the_rate_per_second": {"r²SCAN": 2.9, "HSE06": 2.8, "DD-PBE0": 2.6, "HISS": 1.9, "HSE06, relaxed": 2.8}, "range_in_decades": 1.0, "H's_rate_over_D's": 1.6}, "400 °C": {"prefactor_THz": 31.0, "log10_of_the_rate_per_second": {"r²SCAN": 5.2, "HSE06": 5.1, "DD-PBE0": 5.0, "HISS": 4.4, "HSE06, relaxed": 5.1}, "range_in_decades": 0.8, "H's_rate_over_D's": 1.5}}}, {"hop": "H moves among the metals", "saddles_on_the_way": 1, "H_moves_Å": [3.45], "film's_change": {"furthest_move": "O by 0.89 Å", "move_over_0.5_Å": "3 O and 2 Zn", "bonds_broken": "3 Zn–O", "bonds_made": "1 Zn–O"}, "saddle": {"its_unstable_mode_moves_most": "H", "hydrogen": [{"nearest_O_Å": 2.3, "its_metals": "In at 1.80 Å (4 O)", "Bader_charge_e": -0.32}], "atoms_within_3.5_Å_of_the_moving_H_xyz": "H 0.00 0.00 0.00; In 1.55 -0.76 -0.49; O 1.82 1.07 0.92; O 0.05 -1.33 -1.99; O -1.97 -1.57 0.70; O -1.94 1.65 0.84; Zn 1.19 0.08 2.44; O -0.45 1.95 -1.89; In -2.02 -1.31 -1.34; O 1.36 -2.50 0.62; Ga -0.63 2.51 1.75; In 1.21 2.74 -1.07; O -0.02 -1.29 3.02; In -0.61 -2.89 1.44; Zn -0.49 0.59 -3.32; In -2.53 1.92 -1.32; In -3.12 0.04 1.54", "imaginary_wavenumber_cm⁻¹": 140}, "end": {"hydrogen_is": "H on metal", "hydrogen": [{"nearest_O_Å": 2.388, "its_metals": "Zn at 1.62 Å (3 O), In at 1.98 Å (4 O)", "Bader_charge_e": -0.41}]}, "end_over_the_start_eV": {"r²SCAN": 1.63, "HSE06": 1.6, "DD-PBE0": 1.61, "HISS": 1.63, "HSE06, relaxed": 1.58}, "barrier_eV": {"r²SCAN": 1.95, "HSE06": 1.97, "DD-PBE0": 1.99, "HISS": 2.09, "HSE06, relaxed": 1.97}, "barrier's_range_across_methods": {"eV": 0.14, "percent_of_their_mean": 7}, "zero-point_change_eV": -0.01, "rates": {"100 °C": {"prefactor_THz": 58.0, "log10_of_the_rate_per_second": {"r²SCAN": -12.6, "HSE06": -12.9, "DD-PBE0": -13.1, "HISS": -14.5, "HSE06, relaxed": -12.8}, "range_in_decades": 1.8, "H's_rate_over_D's": 1.1}, "250 °C": {"prefactor_THz": 63.0, "log10_of_the_rate_per_second": {"r²SCAN": -5.0, "HSE06": -5.2, "DD-PBE0": -5.3, "HISS": -6.3, "HSE06, relaxed": -5.2}, "range_in_decades": 1.3, "H's_rate_over_D's": 1.1}, "400 °C": {"prefactor_THz": 66.0, "log10_of_the_rate_per_second": {"r²SCAN": -0.8, "HSE06": -1.0, "DD-PBE0": -1.0, "HISS": -1.8, "HSE06, relaxed": -0.9}, "range_in_decades": 1.0, "H's_rate_over_D's": 1.1}}}]}], "note_on_the_runs": "A run of rough relaxations has up to four, with the time of all and the steps of the longest.", "run_times": ["rough r²SCAN relaxations of a search, in our DFT code, 9 runs (171 atoms): 384 to 737 s each on 8 vCPUs (AMD EPYC).", "rough r²SCAN bands, with their saddles and descents, in our DFT code, 20 runs (171 atoms): 180 to 2,338 s each on 8 vCPUs (AMD EPYC, Intel Xeon).", "r²SCAN saddle search and single point, in our DFT code, 4 runs (171 atoms): 307 to 345 s each on 8 vCPUs (AMD EPYC).", "single points in HSE06, DD-PBE0, HISS, with the search for lower states, in our DFT code, 5 runs (171 atoms): 39 to 64 s each on one H200.", "HSE06 saddle search and single point, in our DFT code, 2 runs (171 atoms): 28 to 35 s each on one H200.", "r²SCAN relaxation and single point, in our DFT code, 3 runs (171 atoms): 252 to 391 s each on 8 vCPUs (AMD EPYC).", "HSE06 relaxation and single point, in our DFT code, 3 runs (171 atoms): 25 to 27 s each on one H200.", "the whole cell's rough r²SCAN force constants, by finite differences, in our DFT code, 4 runs (171 atoms): 190 to 236 s each on one H200.", "single points in HSE06, DD-PBE0, HISS, with the search for lower states, in our DFT code (171 atoms): 53 s on one H100.", "HSE06 saddle search and single point, in our DFT code (171 atoms): 30 s on one H100."]}